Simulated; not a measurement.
{"reaction": "Pt(CH3)2(cod) + H2S → PtH(CH3)2(cod)(SH)", "what": "Oxidative addition in the gas: the metal inserts into the S–H bond of H2S.", "abbreviations": {"cod": "1,5-cyclooctadiene, C8H12"}, "about": "One reaction of two uncharged molecules in the gas. The first is a precursor for atomic layer or chemical vapour deposition, a fragment of one or the product of its earlier exchanges, and the other a co-reactant, etchant, by-product or radical that it may meet. Such reactions run where doses overlap, and are only analogues of those on a surface. The reaction was listed by rule, so the same pair may react faster in another way, and its molecules may never have been made. Each is taken as a monomer, though some, such as BH3 and many of Al's, dimerise. Formulas show which atoms are joined, and no multiple bonds.", "method": {"program": "PySCF 2.15.1, in Gaussian basis sets with density fitting. Elements beyond Kr have scalar-relativistic core potentials, and lighter ones no relativity.", "search": "The learned potential OrbMol-v2 searched each molecule's shapes, conformers and spins. It sought the path from random guesses with the bonds half made, and by drawing the free molecules together, and followed each saddle down on both sides. Isomers of one complex are taken to interconvert freely.", "structures": "The lowest few forms of each molecule and the lowest path's saddles were relaxed in ωB97X-D3(BJ), in def2-TZVP with def2-SVP on C and H. So were that path's intermediates, and the reactants' complex and the deepest one where the potential binds them by over 34 kJ/mol, in one whole spin. That functional also gave the harmonic vibrations (by finite differences), the dipoles, the Mayer bond orders and the Hirshfeld charges, whose free atoms are spherical, spin-restricted Hartree–Fock ones.", "energies": "Single points on those structures in def2-TZVPD, with no counterpoise correction. ωB97M-V is the main method, and each molecule has the spin that is lowest in it. Open shells are unrestricted, and so is a singlet saddle, pair's complex or molecule with a partly filled d shell, where ωB97X-D3(BJ) finds that lower. Those states were tested for stability only in that functional, from which the others start. The d⁰ molecules of Cr, Ru and Os were tested too, unless a doubt says otherwise, but are taken as open shells only where all four functionals prefer that by 8 kJ/mol or more, since exact exchange favours it. Other singlet molecules are restricted and untested. r²SCAN has no exact exchange, and usually puts barriers too low. Spin–orbit coupling is left out, but for the levels of free O, OH and halogen atoms, which are from separate first-order PBE0 runs in our DFT code.", "thermal_terms": "Ideal gases at 1 bar, of rigid rotors with unscaled harmonic vibrations, each in one conformer. The entropy of modes under about 100 cm⁻¹ is damped by Grimme's formula. All the methods share these terms.", "rates": "Transition-state theory from the free reactants over each saddle, with Eckart's tunnelling. That is in series with their meeting, as hard spheres 5 Å across, and with the products' parting, by detailed balance with such a meeting (or for a single product, with its falling apart at kT/h). They're forward rates, in the limit of high pressure, with any complex in a steady state. An error of 10 kJ/mol changes one eightfold at 300 °C. The shared entropies' error can be tenfold too, and isn't in the spread."}, "known_errors": ["Against measurements on small molecules, ωB97M-V missed three of our five marks. Its reaction enthalpies are off by 7 kJ/mol on average (8%) in 27 cases with no transition metal, which passed, and by 20 (24%) in 14 with one, which missed. Its 16 rates of abstraction are off threefold on average, which passed. Its 12 other rates are off twentyfold, and their changes between like cases by 106%, which missed. The worst are its only two of transition metals: Ti(NMe2)4 with NH3 is ten million times too slow, for no known reason, and Fe(CO)4 with H2, which changes spin, 20,000 times too fast. Its 20 activation energies are off by 7 kJ/mol (42%), which missed. In that order CCSD(T), which lacks that Ti case, is off by 6%, 16%, elevenfold, eightfold and 21%. Four more cases have no calculated rate. Nearly all the rates are of silanes and germanes, and none is of Mo, W, Ru, Rh or Ir, nor of an exchange between centres, a silylation, an addition to an oxo or a transfer of O.", "In 47 random cases with a rate, most of them small, a separate search from other random starts gave one over ten times higher in 1 (2%), by 300,000 times, and over ten times lower in 2.", "DFT refines only the potential's lowest saddle for a stage, unless that fails. "], "molecules": {"Pt(CH3)2(cod)": {"spin": "singlet", "charges_e": ["Pt +0.36"], "dipole_D": 3.82, "symmetry_number": 2}, "H2S": {"spin": "singlet", "reacting_bonds": ["S–H 1.34 Å, order 0.99"], "charges_e": ["S -0.13"], "dipole_D": 1.16, "symmetry_number": 2}, "PtH(CH3)2(cod)(SH)": {"search": "This form is from a further search, which made its ligands change places. It's 13 kJ/mol under the first search's in ωB97M-V, from which the path was sought.", "spin": "singlet", "reacting_bonds": ["Pt–S 2.44 Å, order 0.75", "Pt–H 1.57 Å, order 0.76"], "charges_e": ["Pt +0.46"], "dipole_D": 5.21, "symmetry_number": 1}}, "the_parted_bond_in_the_product": "S–H 4.00 Å, order 0.12", "reaction_enthalpy_at_298_K_kJ_mol": {"ωB97M-V": 25.6, "PW6B95-D3(BJ)": 30.9, "PBE0-D3(BJ)": 25.7, "r²SCAN-D4": 21.2, "range": "9.7 kJ/mol, 38% of their mean size", "signs": "agree"}, "of_which_zero_point_kJ_mol": 15.7, "reaction_entropy_at_298_K_J_mol_K": -156.4, "ωB97M-V_reaction_free_energy_at_1_bar_kJ_mol": {"100 °C": 84.0, "200 °C": 99.8, "300 °C": 115.4, "400 °C": 130.8}, "paths": [{"whole_spin": "singlet", "tries": 160, "path": "The lowest found. A lower one may exist.", "stages": [{"saddle_between": "the reactants' complex and the product, by descents on the potential, whose saddle is like this one", "imaginary_mode_cm-1": "332i", "enthalpy_over_the_free_reactants_at_298_K_kJ_mol": {"ωB97M-V": 91.4, "PW6B95-D3(BJ)": 85.5, "PBE0-D3(BJ)": 83.7, "r²SCAN-D4": 81.0, "range": "10.4 kJ/mol, 12% of their mean size", "signs": "agree"}, "of_which_zero_point_kJ_mol": 4.3, "entropy_at_298_K_J_mol_K": -152.1, "parting": ["S–H 1.59 Å, order 0.52"], "forming": ["Pt–S 2.46 Å, order 0.58", "Pt–H 1.67 Å, order 0.48"], "charge_on_the_first_reactants_atoms_e": 0.05, "structure_Å": "Pt 0.00 0.00 0.00; C -2.00 -0.08 0.59; H -2.52 0.88 0.46; H -2.09 -0.37 1.65; H -2.54 -0.83 -0.01; C -0.33 -2.02 -0.25; H 0.64 -2.54 -0.29; H -0.88 -2.24 -1.17; H -0.90 -2.43 0.60; C -0.27 2.19 0.72; H -1.01 2.53 -0.01; C 1.03 2.07 0.25; H 1.18 2.34 -0.80; C 2.29 2.06 1.10; H 3.12 2.41 0.46; H 2.18 2.83 1.88; C 2.74 0.72 1.73; H 3.47 0.94 2.53; H 3.29 0.15 0.97; C 1.65 -0.18 2.27; H 1.83 -1.25 2.14; C 0.53 0.19 2.90; H -0.16 -0.59 3.22; C 0.15 1.61 3.23; H -0.43 1.62 4.17; H 1.05 2.20 3.43; C -0.72 2.31 2.15; H -0.79 3.38 2.39; H -1.75 1.92 2.22; S 1.96 -0.19 -1.48; H 0.39 0.04 -1.62; H 1.84 -1.48 -1.83"}]}], "rates": {"°C": [100, 200, 300, 400], "log10_rate_constant_cm3_per_molecule_and_s": {"ωB97M-V": [-27.2, -24.3, -22.4, -21.1], "PW6B95-D3(BJ)": [-26.3, -23.7, -21.9, -20.6], "PBE0-D3(BJ)": [-26.1, -23.5, -21.7, -20.5], "r²SCAN-D4": [-25.7, -23.2, -21.5, -20.3], "range": [1.5, 1.1, 0.9, 0.8]}, "ωB97M-V_log10_chance_per_collision": [-17.8, -15.0, -13.1, -11.8], "ωB97M-V_limited_at_300_°C_by": "a saddle", "ωB97M-V_tunnelling_factor_at_the_highest_saddle": [1.1, 1.0, 1.0, 1.0]}, "doubts": ["A single product has to lose its energy in collisions, so at a reactor's low pressure the rate can be far lower, or the product may fall apart in another way.", "Some of these results are doubtful; see the notes after them."], "notes_on_the_results": {"doubts": ["On the potential the singlet saddle's descent towards the reactants stops in a strained form, about 56 kJ/mol over them. The way between the two wasn't sought, so the barrier may be higher.", "The product's values are for its lowest isomer, whose new ligands are 168° apart. The path may end in a higher isomer that has them side by side, and no way between the two was sought."]}, "run_times": ["search over shapes, conformers and spins, with the learned potential OrbMol-v2, 2 runs (29 to 32 atoms): 180 to 247 s each on 16 vCPUs (AMD EPYC).", "ωB97X-D3(BJ) relaxations and vibrations, and single points in four functionals, in PySCF (29 atoms): 2,460 s on 8 vCPUs (AMD EPYC).", "search over shapes, conformers and spins, with the learned potential OrbMol-v2 (3 atoms): 6 s on 4 vCPUs (Intel Xeon).", "ωB97X-D3(BJ) relaxations and vibrations, and single points in four functionals, in PySCF (3 atoms): 7 s on 4 vCPUs (Intel Xeon).", "ωB97X-D3(BJ) relaxations and vibrations, and single points in four functionals, in PySCF, 2 runs (32 atoms): 3,969 to 5,429 s each on 16 vCPUs (AMD EPYC, Intel Xeon).", "search for a reaction's path, with the learned potential OrbMol-v2, 2 runs (32 atoms): 1,837 to 1,869 s each on 16 vCPUs (AMD EPYC).", "ωB97X-D3(BJ) saddle search and vibrations, and single points in four functionals, in PySCF (32 atoms): 5,108 s on 16 vCPUs (AMD EPYC).", "search for forms with the ligands in other places, with the learned potential OrbMol-v2 (32 atoms): 96 s on 4 vCPUs (AMD EPYC)."]}